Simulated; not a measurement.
{"formula": "LiRa2AtO6", "space_group": "Fm-3m", "property": "band gap", "method": {"name": "HSE06, without phonons or spin–orbit coupling, but for the values that name the coupling", "program": "dft", "known_error": "In our tests on 150 semiconductors to which it gave 1 to 4 eV, HSE06 missed the measured gap by 0.3 eV on average, and was up to about 1 eV too narrow in ionic ones."}, "notes": ["The change that spin–orbit coupling makes to the gap is from HSE06 made self-consistent with it.", "The remaining notes are on the crystal's structure and ground state.", "Nearly all the compounds of At and Ra from which the hull is built are copies of like elements' compounds, so a missing competing phase is likelier than usual.", "Spin–orbit coupling, left out unless a result names it, is strong in At. In our r²SCAN tests it raised four astatides' formation energies by 0.2 eV per At atom, lowered KAtF₄'s by as much, and narrowed the astatides' gaps by up to 0.9 eV."], "values": {"band_gap_eV": 2.35, "gap_type": "direct", "valence_top_at": "Γ", "conduction_bottom_at": "Γ", "least_direct_gap_eV": 2.35, "band_gap_with_spin_orbit_eV": 2.39, "least_direct_gap_with_spin_orbit_eV": 2.39}, "structure": {"cell": {"a": 8.505}, "sites": [["Li", "4a", 0, 0, 0], ["Ra", "8c", 0.25, 0.25, 0.25], ["At", "4b", 0.5, 0.5, 0.5], ["O", "24e", 0.2647, 0, 0]], "relaxed_in": "r²SCAN", "starting_structure": "a guess, made by putting other elements into another crystal's structure, with its cell estimated from like compounds, by learned potentials and a fit to DFT's volumes"}, "ground_state": {"method": "r²SCAN", "program": "dft", "energy_above_hull_meV_per_atom": 0, "band_gap_eV": 1.29, "band_gap_with_spin_orbit_eV": 1.33, "magnetic_order": "none"}, "run_times": {"this_property": ["HSE06 single point with band energies (10 atoms, 5×5×5 k-mesh, bands at 3 k-points): 39 s on 16 vCPUs (Intel Xeon).", "HSE06 single point (10 atoms, 3×3×3 k-mesh): 10 s on 16 vCPUs (Intel Xeon).", "HSE06+SOC single point (10 atoms, 3×3×3 k-mesh): 1.9 min on 16 vCPUs (Intel Xeon).", "Together these used 43 vCPU-minutes."]}}